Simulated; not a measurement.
{"series": "Adsorption of the dimethylaminosilanes on hydroxylated anatase TiO₂(001), with 4.7 terminal OH per nm²", "what_changes": "the number of amino groups", "about": "These values are gathered from the members' own records, and the series may have further members that aren't given here. A pair of members is compared in the methods that have both. The methods disagree on it if two put it in opposite orders, each by more than any stated margin, and it's otherwise too close to tell if one is within that margin. Signs are counted likewise. A percentage is null where the mean size is within the margin. Agreement between methods doesn't show that they're right.", "quantities": [{"quantity": "adsorption energy, in eV", "methods_and_checks": ["Plane-wave PAW DFT, with one adsorbate in a periodic slab's cell. A learned potential proposed the poses, r²SCAN+rVV10 relaxed the best, and the other functionals took its lowest structure, which they relaxed again on metals and left as it was elsewhere, so another form may be lower in them. Each value is for the lowest structure found in which the adsorbate stays whole, counted from the clean slab and the free adsorbate, and is negative for binding. A member that reacted in every start, or in effect in its lowest structure, is missing. Reactions weren't searched for and no barrier was calculated, so a member with no remark on a lower product may be only metastable too. Members can also differ in their cell, as each one's coverage shows, and unlike surfaces in their slab's thickness and in how fully they're ended."], "members": [{"member": "SiH4", "note": "0.8 per nm²; no bond to the surface; its class is unchecked against measurements", "r²SCAN+rVV10": -0.26, "rev-vdW-DF2": -0.22, "RPBE-D3": -0.32, "HSE06-D3": -0.35, "ωB97M-V": -0.29}, {"member": "SiH3(NMe2)", "note": "0.8 per nm²; N bonded to the surface's Ti at 2.19 Å; its class is unchecked against measurements", "r²SCAN+rVV10": -1.05, "rev-vdW-DF2": -0.67, "RPBE-D3": -0.59, "HSE06-D3": -1.09, "ωB97M-V": -1.05}, {"member": "SiH2(NMe2)2", "note": "0.8 per nm²; N bonded to the surface's Ti at 2.15 Å; its class is unchecked against measurements", "r²SCAN+rVV10": -1.5, "rev-vdW-DF2": -1.01, "RPBE-D3": -0.97, "HSE06-D3": -1.5, "ωB97M-V": -1.55}, {"member": "SiH(NMe2)3", "note": "0.8 per nm²; N bonded to the surface's Ti at 2.47 Å, hydrogen-bonded; the search also met a lower product of a reaction, at -1.45 eV in r²SCAN+rVV10; that product may have a partly filled band, so its energy may depend more than usual on the coverage; its class is unchecked against measurements; its own record has a doubt", "r²SCAN+rVV10": -1.03, "rev-vdW-DF2": -0.78, "RPBE-D3": -1.01, "HSE06-D3": -1.1, "ωB97M-V": -1.09}], "agreement": {"margin": 0.05, "all methods": {"on_each_member's_sign": {"agree": 4, "disagree": 0}, "on_each_pair's_order": {"agree": 4, "disagree": 0, "too_close_to_tell": 2}}, "rev-vdW-DF2 against r²SCAN+rVV10": {"on_each_member's_sign": {"agree": 4, "disagree": 0}, "on_each_pair's_order": {"agree": 5, "disagree": 0, "too_close_to_tell": 1}, "mean_difference": 0.29, "mean_absolute_difference_as_percent_of_the_mean_size": 30.2, "mean_absolute_difference_in_changes_between_members_as_percent_of_their_mean_size": 39.6}, "RPBE-D3 against r²SCAN+rVV10": {"on_each_member's_sign": {"agree": 4, "disagree": 0}, "on_each_pair's_order": {"agree": 4, "disagree": 0, "too_close_to_tell": 2}, "mean_difference": 0.238, "mean_absolute_difference_as_percent_of_the_mean_size": 27.9, "mean_absolute_difference_in_changes_between_members_as_percent_of_their_mean_size": 59.1}, "HSE06-D3 against r²SCAN+rVV10": {"on_each_member's_sign": {"agree": 4, "disagree": 0}, "on_each_pair's_order": {"agree": 5, "disagree": 0, "too_close_to_tell": 1}, "mean_difference": -0.05, "mean_absolute_difference_as_percent_of_the_mean_size": 5.2, "mean_absolute_difference_in_changes_between_members_as_percent_of_their_mean_size": 8.0}, "ωB97M-V against r²SCAN+rVV10": {"on_each_member's_sign": {"agree": 4, "disagree": 0}, "on_each_pair's_order": {"agree": 5, "disagree": 0, "too_close_to_tell": 1}, "mean_difference": -0.035, "mean_absolute_difference_as_percent_of_the_mean_size": 3.6, "mean_absolute_difference_in_changes_between_members_as_percent_of_their_mean_size": 5.3}}}]}